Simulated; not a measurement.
{"series": "added HX (4.5 per nm², or 2 for each (1×1) cell of the unreconstructed face), on hydroxylated monoclinic ZrO₂(-111), with 4.5 bridging OH per nm²", "what_changes": "the halogen X", "about": "These values are gathered from the members' own records, and the series may have further members that aren't given here. A pair of members is compared in the methods that have both. The methods disagree on it if two put it in opposite orders, each by more than any stated margin, and it's otherwise too close to tell if one is within that margin. Signs are counted likewise. A percentage is null where the mean size is within the margin. Agreement between methods doesn't show that they're right.", "quantities": [{"quantity": "the mean energy of HX(g) → HX(surface, split or whole), in eV", "methods_and_checks": ["r²SCAN+rVV10, on the lowest structures that a search on learned potentials and DFT's relaxations found. A mean or a change counts from the starting surface. RPBE, rev-vdW-DF2 and HSE06 are single points on the r²SCAN+rVV10 structures and lattice, and of those only rev-vdW-DF2 has dispersion. The cell keeps the untreated lattice, so a modified layer can be strained. Energies have no zero-point, thermal or spin–orbit terms, and none is a barrier. These values haven't been checked against measurements."], "members": [{"member": "F", "note": "Back bonds broken in the cell: 9 (9 of them to the starting surface's bridging OH, NHₓ or F). Added atoms that lie beneath a neighbour, other than H on N, O or a halogen: 0. Still whole: 0 of the 6 HF. New bonds among the surface's own atoms: 3 Zr–O. Formed, and still on the surface: 6 H₂O (6 bonded to an atom of the surface).", "r²SCAN+rVV10": -1.81, "RPBE": -1.27, "rev-vdW-DF2": -1.63, "HSE06": -1.58}, {"member": "Cl", "note": "Back bonds broken in the cell: 6 (6 of them to the starting surface's bridging OH, NHₓ or F). Added atoms that lie beneath a neighbour, other than H on N, O or a halogen: 0. Still whole: 0 of the 6 HCl. New bonds among the surface's own atoms: 3 Zr–O. Formed, and still on the surface: 3 H₂O (3 bonded to an atom of the surface).", "r²SCAN+rVV10": -1.62, "RPBE": -0.86, "rev-vdW-DF2": -1.41, "HSE06": -1.38}], "agreement": {"margin": 0.03, "all methods": {"on_each_member's_sign": {"agree": 2, "disagree": 0}, "on_each_pair's_order": {"agree": 1, "disagree": 0}}, "RPBE against r²SCAN+rVV10": {"on_each_member's_sign": {"agree": 2, "disagree": 0}, "on_each_pair's_order": {"agree": 1, "disagree": 0}, "mean_difference": 0.65, "mean_absolute_difference_as_percent_of_the_mean_size": 37.9, "mean_absolute_difference_in_changes_between_members_as_percent_of_their_mean_size": 115.8}, "rev-vdW-DF2 against r²SCAN+rVV10": {"on_each_member's_sign": {"agree": 2, "disagree": 0}, "on_each_pair's_order": {"agree": 1, "disagree": 0}, "mean_difference": 0.195, "mean_absolute_difference_as_percent_of_the_mean_size": 11.4, "mean_absolute_difference_in_changes_between_members_as_percent_of_their_mean_size": 15.8}, "HSE06 against r²SCAN+rVV10": {"on_each_member's_sign": {"agree": 2, "disagree": 0}, "on_each_pair's_order": {"agree": 1, "disagree": 0}, "mean_difference": 0.235, "mean_absolute_difference_as_percent_of_the_mean_size": 13.7, "mean_absolute_difference_in_changes_between_members_as_percent_of_their_mean_size": 5.3}}}, {"quantity": "the rise of the vacuum level over the slab's inside, in eV", "methods_and_checks": ["r²SCAN+rVV10, on the lowest structures that a search on learned potentials and DFT's relaxations found. A mean or a change counts from the starting surface. RPBE, rev-vdW-DF2 and HSE06 are single points on the r²SCAN+rVV10 structures and lattice, and of those only rev-vdW-DF2 has dispersion. The cell keeps the untreated lattice, so a modified layer can be strained. Energies have no zero-point, thermal or spin–orbit terms, and none is a barrier. These values haven't been checked against measurements. A rebuilt layer's shift of levels depends on the structure that its search ended in, which all the methods share. In 76 such layers a second search moved it by a mean 22% (0.24 eV) in r²SCAN+rVV10, and by up to 2 eV, with a change of sign. It moved 78 plain overlayers' shifts by a mean 4%, and seven of those by 0.05 to 0.5 eV."], "members": [{"member": "F", "r²SCAN+rVV10": 0.14, "RPBE": 0.15, "rev-vdW-DF2": 0.11, "HSE06": 0.19}, {"member": "Cl", "r²SCAN+rVV10": 1.62, "RPBE": 1.6, "rev-vdW-DF2": 1.49, "HSE06": 1.68}], "agreement": {"margin": 0.03, "all methods": {"on_each_member's_sign": {"agree": 2, "disagree": 0}, "on_each_pair's_order": {"agree": 1, "disagree": 0}}, "RPBE against r²SCAN+rVV10": {"on_each_member's_sign": {"agree": 2, "disagree": 0}, "on_each_pair's_order": {"agree": 1, "disagree": 0}, "mean_difference": -0.005, "mean_absolute_difference_as_percent_of_the_mean_size": 1.7, "mean_absolute_difference_in_changes_between_members_as_percent_of_their_mean_size": 2.0}, "rev-vdW-DF2 against r²SCAN+rVV10": {"on_each_member's_sign": {"agree": 2, "disagree": 0}, "on_each_pair's_order": {"agree": 1, "disagree": 0}, "mean_difference": -0.08, "mean_absolute_difference_as_percent_of_the_mean_size": 9.1, "mean_absolute_difference_in_changes_between_members_as_percent_of_their_mean_size": 6.8}, "HSE06 against r²SCAN+rVV10": {"on_each_member's_sign": {"agree": 2, "disagree": 0}, "on_each_pair's_order": {"agree": 1, "disagree": 0}, "mean_difference": 0.055, "mean_absolute_difference_as_percent_of_the_mean_size": 6.2, "mean_absolute_difference_in_changes_between_members_as_percent_of_their_mean_size": 0.7}}}, {"quantity": "the energy to take off ZrX₄(g), in eV", "methods_and_checks": ["r²SCAN+rVV10. Each value is one local removal from the lowest structure that a search found, with ligands from within 5 Å. What stays behind was only relaxed, so a value is an upper bound, and can jump by several eV between members with the atom that was within reach and how well its hole heals. All the methods share those structures, so their agreement doesn't make such a jump a trend in etching. None has been checked against a measurement. RPBE, rev-vdW-DF2 and HSE06 are single points on the r²SCAN+rVV10 structures and lattice, and of those only rev-vdW-DF2 has dispersion. The cell keeps the untreated lattice, so a modified layer can be strained. Energies have no zero-point, thermal or spin–orbit terms, and none is a barrier."], "members": [{"member": "F", "note": "Bonds cut: 5 Zr–F and 6 Zr–O. It had 1 of its 4 ligands, and took 3 from other atoms. With the rest in its lowest known form it would be 6.96 eV in r²SCAN+rVV10.", "r²SCAN+rVV10": 7.99, "RPBE": 4.48, "rev-vdW-DF2": 6.97, "HSE06": 6.5}, {"member": "Cl", "note": "Bonds cut: 7 Zr–O and 4 Zr–Cl. It had none of its 4 ligands, and took 4 from other atoms.", "r²SCAN+rVV10": 7.87, "RPBE": 3.43, "rev-vdW-DF2": 6.9, "HSE06": 6.13}], "agreement": {"margin": 0.03, "all methods": {"on_each_member's_sign": {"agree": 2, "disagree": 0}, "on_each_pair's_order": {"agree": 1, "disagree": 0}}, "RPBE against r²SCAN+rVV10": {"on_each_member's_sign": {"agree": 2, "disagree": 0}, "on_each_pair's_order": {"agree": 1, "disagree": 0}, "mean_difference": -3.97, "mean_absolute_difference_as_percent_of_the_mean_size": 50.1, "mean_absolute_difference_in_changes_between_members_as_percent_of_their_mean_size": 775.0}, "rev-vdW-DF2 against r²SCAN+rVV10": {"on_each_member's_sign": {"agree": 2, "disagree": 0}, "on_each_pair's_order": {"agree": 1, "disagree": 0}, "mean_difference": -0.995, "mean_absolute_difference_as_percent_of_the_mean_size": 12.5, "mean_absolute_difference_in_changes_between_members_as_percent_of_their_mean_size": 41.7}, "HSE06 against r²SCAN+rVV10": {"on_each_member's_sign": {"agree": 2, "disagree": 0}, "on_each_pair's_order": {"agree": 1, "disagree": 0}, "mean_difference": -1.62, "mean_absolute_difference_as_percent_of_the_mean_size": 20.4, "mean_absolute_difference_in_changes_between_members_as_percent_of_their_mean_size": 208.3}}}, {"quantity": "the energy to take off H₂O(g), in eV", "methods_and_checks": ["r²SCAN+rVV10. Each value is one local removal from the lowest structure that a search found, with ligands from within 5 Å. What stays behind was only relaxed, so a value is an upper bound, and can jump by several eV between members with the atom that was within reach and how well its hole heals. All the methods share those structures, so their agreement doesn't make such a jump a trend in etching. None has been checked against a measurement. RPBE, rev-vdW-DF2 and HSE06 are single points on the r²SCAN+rVV10 structures and lattice, and of those only rev-vdW-DF2 has dispersion. The cell keeps the untreated lattice, so a modified layer can be strained. Energies have no zero-point, thermal or spin–orbit terms, and none is a barrier."], "members": [{"member": "F", "note": "Bonds cut: 1 Zr–O. It had 2 of its 2 ligands already.", "r²SCAN+rVV10": 1.35, "RPBE": 0.67, "rev-vdW-DF2": 1.2, "HSE06": 1.02}, {"member": "Cl", "note": "Bonds cut: 2 Zr–O and 1 O–H. It had 1 of its 2 ligands, and took 1 from other atoms.", "r²SCAN+rVV10": 1.28, "RPBE": 0.5, "rev-vdW-DF2": 1.07, "HSE06": 1.03}], "agreement": {"margin": 0.03, "all methods": {"on_each_member's_sign": {"agree": 2, "disagree": 0}, "on_each_pair's_order": {"agree": 0, "disagree": 0, "too_close_to_tell": 1}}, "RPBE against r²SCAN+rVV10": {"on_each_member's_sign": {"agree": 2, "disagree": 0}, "on_each_pair's_order": {"agree": 1, "disagree": 0}, "mean_difference": -0.73, "mean_absolute_difference_as_percent_of_the_mean_size": 55.5, "mean_absolute_difference_in_changes_between_members_as_percent_of_their_mean_size": 142.9}, "rev-vdW-DF2 against r²SCAN+rVV10": {"on_each_member's_sign": {"agree": 2, "disagree": 0}, "on_each_pair's_order": {"agree": 1, "disagree": 0}, "mean_difference": -0.18, "mean_absolute_difference_as_percent_of_the_mean_size": 13.7, "mean_absolute_difference_in_changes_between_members_as_percent_of_their_mean_size": 85.7}, "HSE06 against r²SCAN+rVV10": {"on_each_member's_sign": {"agree": 2, "disagree": 0}, "on_each_pair's_order": {"agree": 0, "disagree": 0, "too_close_to_tell": 1}, "mean_difference": -0.29, "mean_absolute_difference_as_percent_of_the_mean_size": 22.1, "mean_absolute_difference_in_changes_between_members_as_percent_of_their_mean_size": 114.3}}}]}